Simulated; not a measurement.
{"series": "Wet etching by HF₂⁻ with NH₄⁺, with 3 further water molecules: A bond on an edge of a ten-atom cage cut from silicon and capped with H, as on a (100) face", "what_changes": "the centre's groups", "about": "These values are gathered from the members' own records, and the series may have further members that aren't given here. A pair of members is compared in the methods that have both. The methods disagree on it if two put it in opposite orders, each by more than any stated margin, and it's otherwise too close to tell if one is within that margin. Signs are counted likewise. A percentage is null where the mean size is within the margin. Agreement between methods doesn't show that they're right.", "quantities": [{"quantity": "the free-energy barrier at 25 °C, in kJ/mol, as the largest rise from the separate reactants, their complex or an intermediate", "methods_and_checks": ["Each cluster is a free molecule, whose name gives the bond that breaks after a dash, or as atoms 1 and 2 of its SMILES, and one step's rate isn't a film's etch rate. The functionals' values are def2-TZVPD single points by PySCF 2.15.1, in SMD water unless another continuum is named, on B3LYP-D4's structures, which a learned potential proposed, and with B3LYP-D4's vibrations. Any CCSD(T) is Psi4 1.11's DLPNO, with MP2's correction to the basis limit and ωB97M-V's solvation. The separate reactants are the cluster alone, and the etchant with its waters, each at 1 mol/L but for water, which is pure. Every method's barrier is along the path whose top is the lowest found by ωB97M-V, though it may start from a minimum beside that path, and every method's highest free energy is on that same path, which needn't be the lowest by the other methods. These calculations missed their check against measurements. ωB97M-V's barriers are 13 kJ/mol (17%) off on average for molecules in water, and order 49 of 53 clearly different pairs rightly, but its differences are about as far off as the measured ones are large. Against films' etch rates it's 27 kJ/mol (30%) off for Si, Ge and their compounds, and 44 (54%) too low for metals' oxides. It orders only 24 of 35 clear pairs of films rightly, and wrongly makes nitride faster than silica in dilute HF, and Ge slower than Si in H₂O₂.", "The etchant's parts start together, and the cost of bringing them together from a dilute bath is left out."], "members": [{"member": "SiH₂–Si on an edge of a ten-atom cage cut from silicon and capped with H, as on a (100) face", "note": "Associative. Its zero leaves out the coming together of HF₂⁻ and NH₄⁺ from a dilute bath, whose free energy is +11 kJ/mol by ωB97M-V at 1 mol/L, from three waters round each. Its record lists a doubt.", "ωB97M-V": 100.8, "PBE0-D3(BJ)": 113.4, "r²SCAN-D4": 108.0, "LC-ωPBE-D3(BJ)": 128.9, "ωB97M-V in C-PCM": 106.2}, {"member": "SiH(OH)–Si on an edge of a ten-atom cage cut from silicon and capped with H, as on a (100) face", "note": "Associative. Its zero leaves out the coming together of HF₂⁻ and NH₄⁺ from a dilute bath, whose free energy is +11 kJ/mol by ωB97M-V at 1 mol/L, from three waters round each.", "ωB97M-V": 61.6, "PBE0-D3(BJ)": 66.6, "r²SCAN-D4": 62.7, "LC-ωPBE-D3(BJ)": 86.1, "ωB97M-V in C-PCM": 65.5}, {"member": "SiHF–Si on an edge of a ten-atom cage cut from silicon and capped with H, as on a (100) face", "note": "Associative. Its zero leaves out the coming together of HF₂⁻ and NH₄⁺ from a dilute bath, whose free energy is +11 kJ/mol by ωB97M-V at 1 mol/L, from three waters round each.", "ωB97M-V": 59.2, "PBE0-D3(BJ)": 67.9, "r²SCAN-D4": 59.9, "LC-ωPBE-D3(BJ)": 80.3, "ωB97M-V in C-PCM": 65.8}, {"member": "Si(OH)₂–Si on an edge of a ten-atom cage cut from silicon and capped with H, as on a (100) face", "note": "Associative. Its zero leaves out the coming together of HF₂⁻ and NH₄⁺ from a dilute bath, whose free energy is +11 kJ/mol by ωB97M-V at 1 mol/L, from three waters round each.", "ωB97M-V": 48.4, "PBE0-D3(BJ)": 55.0, "r²SCAN-D4": 48.4, "LC-ωPBE-D3(BJ)": 60.3, "ωB97M-V in C-PCM": 57.8}, {"member": "Si(OH)F–Si on an edge of a ten-atom cage cut from silicon and capped with H, as on a (100) face", "note": "Associative. Its zero leaves out the coming together of HF₂⁻ and NH₄⁺ from a dilute bath, whose free energy is +11 kJ/mol by ωB97M-V at 1 mol/L, from three waters round each.", "ωB97M-V": 42.0, "PBE0-D3(BJ)": 47.1, "r²SCAN-D4": 44.7, "LC-ωPBE-D3(BJ)": 66.5, "ωB97M-V in C-PCM": 45.4}, {"member": "SiF₂–Si on an edge of a ten-atom cage cut from silicon and capped with H, as on a (100) face", "note": "Associative. Its zero leaves out the coming together of HF₂⁻ and NH₄⁺ from a dilute bath, whose free energy is +11 kJ/mol by ωB97M-V at 1 mol/L, from three waters round each.", "ωB97M-V": 47.6, "PBE0-D3(BJ)": 59.3, "LC-ωPBE-D3(BJ)": 75.7, "ωB97M-V in C-PCM": 54.1}]}, {"quantity": "the path's highest free energy above the separate reactants at 25 °C, in kJ/mol", "methods_and_checks": ["Each cluster is a free molecule, whose name gives the bond that breaks after a dash, or as atoms 1 and 2 of its SMILES, and one step's rate isn't a film's etch rate. The functionals' values are def2-TZVPD single points by PySCF 2.15.1, in SMD water unless another continuum is named, on B3LYP-D4's structures, which a learned potential proposed, and with B3LYP-D4's vibrations. Any CCSD(T) is Psi4 1.11's DLPNO, with MP2's correction to the basis limit and ωB97M-V's solvation. The separate reactants are the cluster alone, and the etchant with its waters, each at 1 mol/L but for water, which is pure. Every method's barrier is along the path whose top is the lowest found by ωB97M-V, though it may start from a minimum beside that path, and every method's highest free energy is on that same path, which needn't be the lowest by the other methods. These calculations missed their check against measurements. ωB97M-V's barriers are 13 kJ/mol (17%) off on average for molecules in water, and order 49 of 53 clearly different pairs rightly, but its differences are about as far off as the measured ones are large. Against films' etch rates it's 27 kJ/mol (30%) off for Si, Ge and their compounds, and 44 (54%) too low for metals' oxides. It orders only 24 of 35 clear pairs of films rightly, and wrongly makes nitride faster than silica in dilute HF, and Ge slower than Si in H₂O₂.", "The etchant's parts start together, and the cost of bringing them together from a dilute bath is left out."], "members": [{"member": "SiH₂–Si on an edge of a ten-atom cage cut from silicon and capped with H, as on a (100) face", "ωB97M-V": 100.8, "PBE0-D3(BJ)": 113.4, "r²SCAN-D4": 108.0, "LC-ωPBE-D3(BJ)": 128.9, "ωB97M-V in C-PCM": 106.2}, {"member": "SiH(OH)–Si on an edge of a ten-atom cage cut from silicon and capped with H, as on a (100) face", "ωB97M-V": 61.6, "PBE0-D3(BJ)": 66.6, "r²SCAN-D4": 62.7, "LC-ωPBE-D3(BJ)": 86.1, "ωB97M-V in C-PCM": 65.5}, {"member": "SiHF–Si on an edge of a ten-atom cage cut from silicon and capped with H, as on a (100) face", "ωB97M-V": 59.2, "PBE0-D3(BJ)": 67.9, "r²SCAN-D4": 59.9, "LC-ωPBE-D3(BJ)": 80.3, "ωB97M-V in C-PCM": 65.8}, {"member": "Si(OH)₂–Si on an edge of a ten-atom cage cut from silicon and capped with H, as on a (100) face", "ωB97M-V": 48.4, "PBE0-D3(BJ)": 55.0, "r²SCAN-D4": 48.4, "LC-ωPBE-D3(BJ)": 60.3, "ωB97M-V in C-PCM": 57.8}, {"member": "Si(OH)F–Si on an edge of a ten-atom cage cut from silicon and capped with H, as on a (100) face", "ωB97M-V": 42.0, "PBE0-D3(BJ)": 47.1, "r²SCAN-D4": 44.7, "LC-ωPBE-D3(BJ)": 66.5, "ωB97M-V in C-PCM": 45.4}, {"member": "SiF₂–Si on an edge of a ten-atom cage cut from silicon and capped with H, as on a (100) face", "ωB97M-V": 47.6, "PBE0-D3(BJ)": 59.3, "LC-ωPBE-D3(BJ)": 75.7, "ωB97M-V in C-PCM": 54.1}]}]}